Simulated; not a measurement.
{"formula": "TeAt2", "space_group": "P1", "property": "Bader charges", "method": {"name": "r²SCAN+rVV10, with Bader's analysis of the density", "program": "our DFT code", "known_error": "In our tests on over 100 crystals, our DFT code's and VASP's mean charges of an element differed by 0.01 e in the median, and by about 0.3 e at most, in perchlorates, where our DFT code's match a calculation with all the electrons."}, "notes": ["Sites are numbered by element in the order of the structure's list, and are given only where an element's atoms differ by 0.05 e or more.", "A Bader charge is not an oxidation state: in a salt it's usually smaller, and in an alloy it also counts how the atoms share the space.", "Our own script averages the atoms' charges, and gives any maximum of the density on a bond between two like atoms of a non-metal or metalloid to those atoms.", "The values leave out spin–orbit coupling.", "The remaining notes are on the crystal's structure and ground state.", "Nearly all the compounds of At from which the hull is built are copies of like elements' compounds, so a missing competing phase is likelier than usual.", "Spin–orbit coupling, left out unless a result names it, is strong in At. In our r²SCAN tests it raised four astatides' formation energies by 0.2 eV per At atom, lowered KAtF₄'s by as much, and narrowed the astatides' gaps by up to 0.9 eV.", "The gap in r²SCAN+rVV10 is typically 20 to 30% too narrow, by our tests.", "With spin–orbit coupling a gap in r²SCAN+rVV10 is usually too narrow, so it needn't be nearer the real one than the gap without."], "structure": {"cell": {"a": 6.527, "b": 6.745, "c": 8.815, "alpha": 78.32, "beta": 84.15, "gamma": 59.09}, "sites": [["Te", "1a", 0, 0, 0], ["Te", "1a", -0.0004, 0.2681, 0.7107], ["At", "1a", 0.0878, 0.5878, 0.3539], ["At", "1a", 0.5493, 0.4267, 0.5707], ["At", "1a", 0.55, 0.2894, 0.1389], ["At", "1a", 0.932, 0.668, 0.8548]], "relaxed_in": "r²SCAN+rVV10", "starting_structure": "a guess, made by putting other elements into another crystal's structure, with its cell estimated from like compounds, by learned potentials and a fit to DFT's volumes"}, "values": {"mean_charges_e": {"Te": 0.11, "At": -0.06}, "charges_of_unlike_sites_e": {"At1": -0.25, "At2": 0.01, "At3": 0.01, "At4": 0.01}, "mean_basin_volumes_Å3": {"Te": 39.2, "At": 52.8}}, "ground_state": {"method": "r²SCAN+rVV10", "program": "our DFT code", "energy_above_hull_meV_per_atom": 69, "magnetic_order": "none"}, "notes_on_the_results": {"notes": ["The basins leave out 11% of the cell, where the density is under 0.001 electrons per bohr³.", "The remaining notes are on the crystal's structure and ground state.", "The crystal's structure is within 0.1 Å of space group C2.", "Another structure of this formula, one built by analogy with a form of TeBr₂, in space group P1, made of separate Te₂At₄ molecules, lies 36 meV per atom below the crystal."]}, "run_times": {"this_property": ["Our DFT code, r²SCAN+rVV10 single point with Bader charges (6 atoms, 144 k-points): 37 s on 16 vCPUs (Intel Xeon)."]}}